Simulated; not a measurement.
{"material": "Fm-3m ThN(111) on P3₂21 SiO₂(10-10)", "family": "metals on semiconductors and insulators", "design": {"substrate": "SiO2", "film": "ThN", "fit": 1}, "method": "One abrupt interface between two stoichiometric slabs in vacuum, at 0 K, with the film strained to the substrate. Indices are on the axes of each space group's standard setting. Each crystal was relaxed beforehand in r²SCAN+rVV10 in VASP. The learned potential PET-MAD ranked its faces and endings, and with D3 chose the arrangement, and but for magnetic metals and some other magnets set the film's thinning and inner displacements and each slab's far face, which DFT holds as they are. r²SCAN+rVV10 in our DFT code (PAW, 480 eV, dipole correction) relaxed up to 6 Å on each side of the interface, and the same atoms of each slab alone, for up to three pairs of endings. The values are those of the pair with the highest work of separation less the cost of its two cuts, which is the potential's. That pair's bare substrate is then looked up in a table, made once beforehand, of the slabs that this library's calculations relaxed for the same cut of that face. The lowest in the same cell and on the same k-mesh is taken, unless one on another mesh, or in a smaller cell that tiles this one, is clearly lower. Any with more paired anions is passed over. The table's slab is run as it stands, in this cell and on this k-mesh, and here it's 0.68 J/m² lower than the search's own. So the work of separation, the substrate's bare levels and the dipole are that slab's. The bare film is the search's own, and may not be its lowest. The field that carries the joined cell's band edges to the interface is still fitted with the search's own slab. Band edges are those of the unstrained bulk crystals in HSE06, plus any spin–orbit shift, lined up by the atoms' potentials in each slab's middle, and followed to the interface along any field there.", "check_against_measurements": {"summary": "The barriers were compared with published measurements on 249 pairs, whatever face was measured and with a pair's two barriers related by its measured gap, and were 0.45 eV off for electrons and 0.53 for holes (root mean square), with the largest misses on wide gaps. Their differences between two substrates under one metal beat predicting none, though for electrons only narrowly without the gaps of over 5 eV, but those between two metals on one substrate didn't: they were 0.44 eV off against 0.38, though 70% of those measured at 0.2 eV or more had the right sign. The works were compared with those of 62 pairs, mostly from liquid drops on ceramics or glass and then raised by 28% (the median by which the solid metals' calculated surface energies exceed their liquids' measured surface tensions), and were 0.76 J/m² too high on average, most of all on nitrides, SiC and diamond, and their differences were worse than predicting none (1.04 against 0.54 J/m²). The dipole is unchecked. Where two metals' barriers were calculated to differ by 0.65 eV or more, the measured difference was typically a third of that, so a ranking of metals is the calculation's, and may not hold in real contacts. The 25 electron barriers that were calculated at 0.6 eV or less, with 1.5 eV or more for holes, were 0.5 eV too low on average. About a fifth of the library was added after this comparison: most of its magnets, ordered alloys and semimetals, every crystal of over 24 atoms, and those with Pr, Nd or a noble gas. Eleven electron barriers with those metals, seven of them Cr's, were then 0.77 eV off, or 0.43 without Cr on BN, which was 2.2 eV too low. Three more were stopped unfinished.", "properties": {"electron barrier": {"bar": "missed, with an error in a change of substrate of 0.63 eV, against a bar of 0.40 and 1.31 for predicting no change", "least_change_taken_as_resolved": "0.65 eV"}, "hole barrier": {"bar": "missed, with an error in a change of substrate of 0.80 eV, against a bar of 0.40 and 1.71 for predicting no change", "least_change_taken_as_resolved": "0.8 eV"}}, "failed": {"a barrier's change between two metals on one substrate": "an error of 0.44 eV, against a bar of 0.40 and 0.38 for predicting no change", "work of separation": "an error in a change of 1.04 J/m², against a bar of 0.45 and 0.54 for predicting no change"}}, "known_limit": "Against measurements of liquid metals on crystals with a gap, this method's works of separation did worse than predicting no change. They are those of ideal, clean faces, and can be many times the measured ones, above all on diamond, SiC and nitrides.", "warnings": ["Nothing tests how far the two crystals would react in time, or whether this interface could be grown. Other faces, endings or oxygen contents can give very different values."], "caution": "Some of these results are doubtful; see the notes after them.", "substrate": {"formula": "SiO2", "space_group": "P3_221", "lattice_lengths_A": [4.874, 4.874, 5.383], "face": "(10-10)", "cells_in_the_ending": 1, "outer_planes_before_relaxing": "O, SiO at 0.7 Å, SiO at 1.2 Å, O at 1.9 Å", "on_the_relaxed_bare_face": "each element's outermost atom lies at a depth of 0.0 Å for O and 0.6 Å for Si", "hse06_gap_eV": 7.86, "r2scan_rvv10_gap_without_spin_orbit_coupling_eV": 6.59, "spin_orbit_coupling_included": false, "bare_ionisation_energy_eV": 9.02, "bare_electron_affinity_eV": 1.15}, "film": {"formula": "ThN", "space_group": "Fm-3m", "lattice_lengths_A": [5.16, 5.16, 5.16], "face": "(111)", "cells_in_the_ending": 1, "outer_planes_before_relaxing": "Th, N at 1.5 Å, Th at 3.0 Å", "on_the_relaxed_bare_face": "each element's outermost atom lies at a depth of 0.0 Å for Th and 1.4 Å for N", "note": "The lattice lengths are the unstrained crystal's, and the bare levels the strained film's.", "bare_work_function_eV": 3.69}, "fit": "9 cells of ThN(111) on 4 of SiO₂(10-10), with [1-10] along [0001], in 104.9 Å² and 252 atoms; the film is strained by +2.8% and −1.7% in the plane and −0.6% along its normal", "values": {"electron_barrier_eV": 2.27, "hole_barrier_eV": 5.59, "work_of_separation_J_per_m2": 2.84, "shortest_distance_across_A": 2.34, "interface_dipole_eV": 0.26}, "standard_errors": {}, "definitions": {"electron_barrier_eV": "The substrate's conduction edge less the Fermi level.", "hole_barrier_eV": "The Fermi level less the substrate's valence edge.", "work_of_separation_J_per_m2": "The energy to part the interface into two relaxed slabs, with the film still strained.", "shortest_distance_across_A": "The shortest distance between an atom of the substrate and one of the film.", "interface_dipole_eV": "How far joining raises the film's levels against the substrate's, from where a common vacuum level puts them."}, "search": ["the learned potential PET-MAD, with D3's dispersion, relaxed 64 placings of 4 pairs of endings, and has a work of separation of 3.48 J/m² for this one, against its own bare slabs", "SiO₂ ends, before relaxing and in one cell of its face, in O, SiO at 0.7 Å, SiO at 1.2 Å, O at 1.9 Å", "ThN ends, before relaxing and in one cell of its face, in Th, N at 1.5 Å, Th at 3.0 Å"], "other_endings": ["with SiO₂ ending in O, Si at 0.6 Å, O at 1.1 Å, O at 1.7 Å, the search's own cells rank 0.70 J/m² behind in the same DFT, and that pair was taken no further", "with ThN ending in N, Th at 1.5 Å, N at 3.0 Å, the search's own cells rank 0.92 J/m² behind in the same DFT, and that pair was taken no further"], "bonding": "shortest distance across 2.34 Å (Th–O, the film's atom first); contacts within 1.17 times their covalent radii and 0.7 Å of both atoms' shortest: Th–O 15.2 per nm² at 2.34–3.01 Å, Th–Si 6.7 per nm² at 2.92–3.23 Å", "structure": {"cell_A": [[0.0, 10.766, 0.0], [-9.748, -5.383, 0.0], [0.0, 0.0, 46.08]], "symbols": "O Si O O O Si Si O O O Si O O O Si Si O O O Si O O O Si Si O O O Si O O O Si Si O O O Si O O O Si Si O O O Si O O O Si Si O O O Si O O O Si Si O O O Si O O O Si Si O O O Si O O O Si Si O O O Si O O O Si Si O O O Si O O O Si Si O O O Si O O O Si Si O O O Si O O O Si Si O O O Si O O O Si Si O O O Si O O O Si Si O O O Si O O O Si Si O O O Si O O O Si Si O O O Si O O O Si Si O O O Si O O O Si Si O O O Si O O O Si Si O O N Th N Th N Th N Th N Th N Th N Th N Th N Th N Th N Th N Th N Th N Th N Th N Th N Th N Th N Th N Th N Th N Th N Th N Th N Th N Th N Th N Th N Th N Th N Th N Th N Th N Th N Th N Th", "substrate_atoms": 180, "positions_from_the_learned_potential_A": [[-0.4, 4.51, 6.73], [-4.91, 3.75, 7.98], [-0.74, 2.42, 8.52], [-3.8, 4.2, 9.08], [-2.75, 1.18, 9.67], [-1.28, 1.79, 9.91], [-3.71, -0.0, 10.19], [-0.32, 0.6, 10.42], [-1.31, 2.97, 11.01], [-3.18, 4.76, 11.57], [-2.26, 3.58, 12.17], [-3.2, 2.4, 12.74], [-1.33, 4.19, 13.34], [-0.35, 1.19, 13.91], [-3.74, 1.79, 14.13], [-1.31, -0.0, 14.43], [-2.78, 0.6, 14.66], [-3.77, 2.98, 15.23], [-0.76, 4.78, 15.83], [-4.7, 3.59, 16.39], [-0.76, 2.4, 16.96], [-3.77, 4.19, 17.56], [-2.78, 1.19, 18.13], [-1.31, 1.79, 18.35], [-3.74, -0.0, 18.65], [-0.35, 0.6, 18.88], [-1.33, 2.98, 19.45], [-3.2, 4.78, 20.05], [-2.26, 3.59, 20.62], [-3.2, 2.4, 21.18], [-1.33, 4.19, 21.78], [-0.35, 1.19, 22.35], [-3.74, 1.79, 22.58], [-1.3, 0.02, 22.84], [-2.78, 0.6, 23.1], [-3.79, 2.95, 23.7], [-0.81, 4.74, 24.27], [-4.68, 3.65, 24.84], [-0.55, 2.66, 25.92], [-3.7, 4.27, 25.94], [-2.52, 0.81, 26.13], [-1.2, 1.46, 26.77], [-3.4, -0.25, 27.09], [-0.1, 0.3, 27.18], [-1.66, 1.84, 28.31], [-0.4, 9.89, 6.73], [-4.91, -1.63, 7.98], [-0.74, 7.8, 8.52], [-3.8, -1.19, 9.08], [-2.75, 6.56, 9.67], [-1.28, 7.18, 9.91], [-3.71, 5.38, 10.19], [-0.32, 5.98, 10.42], [-1.31, 8.35, 11.01], [-3.18, -0.62, 11.57], [-2.26, 8.96, 12.17], [-3.2, 7.78, 12.74], [-1.33, 9.58, 13.34], [-0.35, 6.57, 13.91], [-3.74, 7.18, 14.13], [-1.31, 5.38, 14.43], [-2.78, 5.99, 14.66], [-3.77, 8.37, 15.23], [-0.76, 10.16, 15.83], [-4.7, -1.79, 16.39], [-0.76, 7.78, 16.96], [-3.77, -1.19, 17.56], [-2.78, 6.57, 18.13], [-1.31, 7.18, 18.35], [-3.74, 5.38, 18.65], [-0.35, 5.99, 18.88], [-1.33, 8.37, 19.45], [-3.2, -0.6, 20.05], [-2.26, 8.97, 20.62], [-3.2, 7.78, 21.18], [-1.33, 9.58, 21.78], [-0.35, 6.57, 22.35], [-3.74, 7.18, 22.58], [-1.31, 5.38, 22.86], [-2.78, 5.99, 23.11], [-3.81, 8.35, 23.68], [-0.62, 10.33, 24.23], [-4.75, -1.83, 24.83], [-0.64, 8.37, 25.74], [-3.79, -1.46, 26.07], [-2.55, 6.61, 26.19], [-1.3, 7.42, 26.8], [-3.28, 5.39, 27.03], [-0.14, 6.39, 27.3], [-1.69, 8.14, 28.24], [-5.28, -0.88, 6.73], [-0.03, 3.75, 7.98], [-5.61, -2.96, 8.52], [-8.67, -1.19, 9.08], [-7.62, -4.21, 9.67], [-6.15, 7.18, 9.91], [-8.59, 5.38, 10.19], [-5.19, 5.98, 10.42], [-6.19, -2.41, 11.01], [-8.05, -0.62, 11.57], [-7.13, -1.8, 12.17], [-8.07, -2.99, 12.74], [-6.2, -1.19, 13.34], [-5.22, 6.57, 13.91], [-8.62, -3.59, 14.13], [-6.18, 5.38, 14.43], [-7.66, 5.99, 14.66], [-8.64, -2.4, 15.23], [-5.64, -0.6, 15.83], [-9.57, -1.79, 16.39], [-5.64, -2.98, 16.96], [-8.64, -1.19, 17.56], [-7.66, -4.19, 18.13], [-6.18, 7.18, 18.35], [-8.62, 5.38, 18.65], [-5.22, 5.99, 18.88], [-6.2, -2.4, 19.45], [-8.07, -0.6, 20.05], [-7.14, -1.79, 20.62], [-8.07, -2.98, 21.18], [-6.2, -1.19, 21.78], [-5.22, 6.57, 22.35], [-8.62, -3.59, 22.58], [-6.18, 5.39, 22.86], [-7.65, 5.99, 23.1], [-8.69, -2.47, 23.78], [-5.62, -0.59, 24.29], [-9.5, -1.68, 24.92], [-5.75, -2.97, 25.45], [-8.52, -0.78, 25.86], [-7.37, 6.51, 27.13], [-5.93, 7.25, 26.94], [-8.25, 5.06, 27.24], [-4.76, 6.22, 27.48], [-5.94, -2.42, 28.18], [-5.28, 4.51, 6.73], [-0.03, 9.14, 7.98], [-5.61, 2.42, 8.52], [-8.67, 4.2, 9.08], [-7.62, 1.18, 9.67], [-6.15, 1.79, 9.91], [-8.59, -0.0, 10.19], [-5.19, 0.6, 10.42], [-6.19, 2.97, 11.01], [-8.05, 4.76, 11.57], [-7.13, 3.58, 12.17], [-8.07, 2.4, 12.74], [-6.2, 4.19, 13.34], [-5.22, 1.19, 13.91], [-8.62, 1.79, 14.13], [-6.18, -0.0, 14.43], [-7.66, 0.6, 14.66], [-8.64, 2.98, 15.23], [-5.64, 4.78, 15.83], [-9.57, 3.59, 16.39], [-5.64, 2.4, 16.96], [-8.64, 4.19, 17.56], [-7.66, 1.19, 18.13], [-6.18, 1.79, 18.35], [-8.62, -0.0, 18.65], [-5.22, 0.6, 18.88], [-6.2, 2.98, 19.45], [-8.07, 4.78, 20.05], [-7.14, 3.59, 20.62], [-8.07, 2.4, 21.18], [-6.2, 4.19, 21.78], [-5.22, 1.19, 22.35], [-8.62, 1.79, 22.58], [-6.18, 0.0, 22.87], [-7.65, 0.61, 23.12], [-8.66, 2.95, 23.7], [-5.63, 4.81, 24.26], [-9.37, 3.83, 24.81], [-5.62, 2.52, 25.57], [-8.18, 4.42, 25.74], [-7.33, 1.33, 27.33], [-5.81, 1.86, 27.01], [-8.54, 0.02, 27.31], [-4.88, 0.55, 27.29], [-5.33, 2.84, 28.25], [-6.11, -2.34, 39.35], [-4.0, 8.42, 38.61], [-4.92, -0.55, 36.73], [-6.04, -2.35, 35.5], [-3.89, 8.41, 34.06], [-4.92, -0.56, 32.52], [-6.0, -2.39, 31.14], [-3.85, 8.35, 29.57], [-6.11, 1.24, 39.35], [-4.0, 1.24, 38.61], [-4.92, 3.04, 36.73], [-6.04, 1.24, 35.5], [-3.87, 1.24, 34.06], [-4.99, 3.03, 32.55], [-6.04, 1.28, 31.05], [-3.88, 1.3, 29.69], [-6.11, 4.83, 39.35], [-4.0, 4.83, 38.61], [-4.92, 6.62, 36.73], [-6.04, 4.83, 35.5], [-3.87, 4.82, 34.08], [-4.96, 6.6, 32.54], [-6.2, 4.8, 31.1], [-3.96, 4.78, 29.8], [-9.36, -0.55, 39.35], [-7.25, -0.55, 38.61], [-8.17, 1.24, 36.73], [-9.29, -0.56, 35.5], [-7.11, -0.55, 34.05], [-8.18, 1.25, 32.55], [-9.16, -0.53, 31.18], [-6.92, -0.63, 29.68], [-9.36, 3.04, 39.35], [-7.25, 3.04, 38.61], [-8.17, 4.83, 36.73], [-9.29, 3.03, 35.5], [-7.12, 3.06, 34.07], [-8.28, 4.82, 32.54], [-9.45, 3.08, 31.0], [-7.27, 3.07, 29.67], [-9.36, -4.14, 39.35], [-7.25, 6.62, 38.61], [-8.17, -2.35, 36.73], [-9.29, -4.15, 35.5], [-7.12, 6.6, 34.07], [-8.19, -2.35, 32.58], [-9.39, -4.16, 30.98], [-7.18, 6.64, 29.76], [-2.86, 6.63, 39.35], [-0.75, 6.62, 38.61], [-1.67, 8.42, 36.73], [-2.79, 6.62, 35.5], [-0.62, 6.63, 34.08], [-1.73, 8.42, 32.53], [-2.79, 6.64, 31.06], [-0.6, 6.5, 29.79], [-2.86, -0.55, 39.35], [-0.75, 10.21, 38.61], [-1.67, 1.24, 36.73], [-2.79, -0.56, 35.5], [-0.65, 10.21, 34.07], [-1.71, 1.23, 32.53], [-2.77, -0.6, 30.98], [-0.73, 10.23, 29.52], [-2.86, 3.04, 39.35], [-0.75, 3.04, 38.61], [-1.67, 4.83, 36.73], [-2.79, 3.03, 35.5], [-0.62, 3.03, 34.07], [-1.73, 4.83, 32.59], [-2.78, 3.02, 31.1], [-0.52, 3.21, 29.81]], "relaxed_positions_A": [[-0.4, 4.51, 6.73], [-4.91, 3.75, 7.98], [-0.74, 2.42, 8.52], [-3.8, 4.2, 9.08], [-2.75, 1.18, 9.67], [-1.28, 1.79, 9.91], [-3.71, -0.0, 10.19], [-0.32, 0.6, 10.42], [-1.31, 2.97, 11.01], [-3.18, 4.76, 11.57], [-2.26, 3.58, 12.17], [-3.2, 2.4, 12.74], [-1.33, 4.19, 13.34], [-0.35, 1.19, 13.91], [-3.74, 1.79, 14.13], [-1.31, 0.0, 14.43], [-2.78, 0.6, 14.66], [-3.77, 2.98, 15.23], [-0.76, 4.78, 15.83], [-4.7, 3.59, 16.39], [-0.76, 2.4, 16.96], [-3.77, 4.19, 17.56], [-2.78, 1.19, 18.13], [-1.31, 1.79, 18.35], [-3.74, 0.0, 18.65], [-0.35, 0.6, 18.88], [-1.33, 2.98, 19.45], [-3.2, 4.78, 20.05], [-2.26, 3.59, 20.62], [-3.2, 2.4, 21.18], [-1.33, 4.19, 21.78], [-0.35, 1.19, 22.35], [-3.74, 1.79, 22.58], [-1.3, 0.01, 22.86], [-2.78, 0.59, 23.09], [-3.76, 2.99, 23.65], [-0.81, 4.72, 24.27], [-4.65, 3.63, 24.83], [-0.6, 2.63, 25.89], [-3.65, 4.23, 25.93], [-2.61, 0.83, 26.16], [-1.28, 1.49, 26.81], [-3.51, -0.23, 27.1], [-0.19, 0.32, 27.2], [-1.76, 1.95, 28.31], [-0.4, 9.89, 6.73], [-4.91, -1.63, 7.98], [-0.74, 7.8, 8.52], [-3.8, -1.19, 9.08], [-2.75, 6.56, 9.67], [-1.28, 7.18, 9.91], [-3.71, 5.38, 10.19], [-0.32, 5.98, 10.42], [-1.31, 8.35, 11.01], [-3.18, -0.62, 11.57], [-2.26, 8.96, 12.17], [-3.2, 7.78, 12.74], [-1.33, 9.58, 13.34], [-0.35, 6.57, 13.91], [-3.74, 7.18, 14.13], [-1.31, 5.38, 14.43], [-2.78, 5.99, 14.66], [-3.77, 8.37, 15.23], [-0.76, 10.16, 15.83], [-4.7, -1.79, 16.39], [-0.76, 7.78, 16.96], [-3.77, -1.19, 17.56], [-2.78, 6.57, 18.13], [-1.31, 7.18, 18.35], [-3.74, 5.38, 18.65], [-0.35, 5.99, 18.88], [-1.33, 8.37, 19.45], [-3.2, -0.6, 20.05], [-2.26, 8.97, 20.62], [-3.2, 7.78, 21.18], [-1.33, 9.58, 21.78], [-0.35, 6.57, 22.35], [-3.74, 7.18, 22.58], [-1.31, 5.37, 22.88], [-2.78, 5.99, 23.09], [-3.82, 8.35, 23.67], [-0.62, 10.3, 24.24], [-4.75, -1.84, 24.85], [-0.63, 8.21, 25.6], [-3.76, -1.47, 26.07], [-2.61, 6.6, 26.14], [-1.35, 7.4, 26.75], [-3.32, 5.39, 27.03], [-0.27, 6.28, 27.28], [-1.7, 8.21, 28.12], [-5.28, -0.88, 6.73], [-0.03, 3.75, 7.98], [-5.61, -2.96, 8.52], [-8.67, -1.19, 9.08], [-7.62, -4.21, 9.67], [-6.15, 7.18, 9.91], [-8.59, 5.38, 10.19], [-5.19, 5.98, 10.42], [-6.19, -2.41, 11.01], [-8.05, -0.62, 11.57], [-7.13, -1.8, 12.17], [-8.07, -2.99, 12.74], [-6.2, -1.19, 13.34], [-5.22, 6.57, 13.91], [-8.62, -3.59, 14.13], [-6.18, 5.38, 14.43], [-7.66, 5.99, 14.66], [-8.64, -2.4, 15.23], [-5.64, -0.6, 15.83], [-9.57, -1.79, 16.39], [-5.64, -2.98, 16.96], [-8.64, -1.19, 17.56], [-7.66, -4.19, 18.13], [-6.18, 7.18, 18.35], [-8.62, 5.38, 18.65], [-5.22, 5.99, 18.88], [-6.2, -2.4, 19.45], [-8.07, -0.6, 20.05], [-7.14, -1.79, 20.62], [-8.07, -2.98, 21.18], [-6.2, -1.19, 21.78], [-5.22, 6.57, 22.35], [-8.62, -3.59, 22.58], [-6.17, 5.38, 22.87], [-7.65, 5.99, 23.09], [-8.7, -2.47, 23.77], [-5.61, -0.6, 24.28], [-9.52, -1.7, 24.94], [-5.78, -2.96, 25.45], [-8.53, -0.82, 25.87], [-7.44, 6.53, 27.11], [-5.98, 7.24, 26.95], [-8.35, 5.1, 27.26], [-4.85, 6.13, 27.38], [-5.94, -2.46, 28.19], [-5.28, 4.51, 6.73], [-0.03, 9.14, 7.98], [-5.61, 2.42, 8.52], [-8.67, 4.2, 9.08], [-7.62, 1.18, 9.67], [-6.15, 1.79, 9.91], [-8.59, -0.0, 10.19], [-5.19, 0.6, 10.42], [-6.19, 2.97, 11.01], [-8.05, 4.76, 11.57], [-7.13, 3.58, 12.17], [-8.07, 2.4, 12.74], [-6.2, 4.19, 13.34], [-5.22, 1.19, 13.91], [-8.62, 1.79, 14.13], [-6.18, 0.0, 14.43], [-7.66, 0.6, 14.66], [-8.64, 2.98, 15.23], [-5.64, 4.78, 15.83], [-9.57, 3.59, 16.39], [-5.64, 2.4, 16.96], [-8.64, 4.19, 17.56], [-7.66, 1.19, 18.13], [-6.18, 1.79, 18.35], [-8.62, 0.0, 18.65], [-5.22, 0.6, 18.88], [-6.2, 2.98, 19.45], [-8.07, 4.78, 20.05], [-7.14, 3.59, 20.62], [-8.07, 2.4, 21.18], [-6.2, 4.19, 21.78], [-5.22, 1.19, 22.35], [-8.62, 1.79, 22.58], [-6.17, -0.0, 22.88], [-7.65, 0.6, 23.1], [-8.62, 2.99, 23.65], [-5.61, 4.8, 24.26], [-9.37, 3.79, 24.82], [-5.59, 2.47, 25.47], [-8.23, 4.39, 25.78], [-7.45, 1.4, 27.06], [-5.89, 1.83, 26.91], [-8.55, 0.09, 27.26], [-5.04, 0.47, 27.21], [-5.44, 2.8, 28.15], [-6.14, -2.29, 39.46], [-4.03, 8.47, 38.72], [-4.95, -0.5, 36.84], [-6.07, -2.3, 35.61], [-3.9, 8.42, 34.17], [-4.92, -0.51, 32.63], [-6.02, -2.29, 31.15], [-3.82, 8.4, 29.65], [-6.14, 1.29, 39.46], [-4.03, 1.29, 38.72], [-4.95, 3.09, 36.84], [-6.07, 1.29, 35.61], [-3.92, 1.32, 34.18], [-5.01, 3.07, 32.61], [-6.07, 1.27, 31.06], [-3.94, 1.36, 29.72], [-6.14, 4.88, 39.46], [-4.03, 4.88, 38.72], [-4.95, 6.67, 36.84], [-6.07, 4.88, 35.61], [-3.91, 4.88, 34.17], [-4.99, 6.68, 32.62], [-6.21, 4.86, 31.26], [-4.02, 4.86, 29.82], [-9.39, -0.5, 39.46], [-7.28, -0.5, 38.72], [-8.2, 1.29, 36.84], [-9.32, -0.51, 35.61], [-7.13, -0.5, 34.15], [-8.22, 1.31, 32.59], [-9.22, -0.47, 31.18], [-6.98, -0.59, 29.74], [-9.39, 3.09, 39.46], [-7.28, 3.09, 38.72], [-8.2, 4.88, 36.84], [-9.32, 3.08, 35.61], [-7.13, 3.1, 34.18], [-8.3, 4.88, 32.64], [-9.4, 3.1, 31.09], [-7.24, 3.13, 29.72], [-9.39, -4.09, 39.46], [-7.28, 6.67, 38.72], [-8.2, -2.3, 36.84], [-9.32, -4.1, 35.61], [-7.12, 6.64, 34.19], [-8.22, -2.32, 32.66], [-9.43, -4.13, 31.01], [-7.11, 6.65, 29.82], [-2.89, 6.68, 39.46], [-0.78, 6.67, 38.72], [-1.7, 8.47, 36.84], [-2.82, 6.67, 35.61], [-0.68, 6.66, 34.18], [-1.74, 8.48, 32.62], [-2.83, 6.7, 31.15], [-0.67, 6.6, 29.78], [-2.89, -0.5, 39.46], [-0.78, 10.26, 38.72], [-1.7, 1.29, 36.84], [-2.82, -0.51, 35.61], [-0.67, 10.24, 34.21], [-1.73, 1.28, 32.66], [-2.79, -0.49, 30.97], [-0.67, 10.18, 29.66], [-2.89, 3.09, 39.46], [-0.78, 3.09, 38.72], [-1.7, 4.88, 36.84], [-2.82, 3.08, 35.61], [-0.66, 3.1, 34.19], [-1.73, 4.87, 32.63], [-2.83, 3.02, 31.07], [-0.53, 3.18, 29.88]], "largest_force_eV_per_A": 0.032}, "notes_on_the_results": {"warnings": ["Alone, the slab of SiO₂ has states deep in its gap, as a face that isn't fully reconstructed does. Its bare levels, the dipole and the work may therefore be far from a real surface's, and so may the line-up where the crystals hardly bond.", "Alone, the slab of SiO₂ has rearranged, moving an atom of O by 2.5 Å. Its bare levels are that slab's, and the work is measured against it.", "The method joins the film to the table's slab again only where under 0.5 J/m² of work is left, so this joined cell is the search's own, and may not be the lowest. A lower one would have a higher work, and could have another line-up and dipole.", "The comparison with measurements had each search's own bare slabs and joined cell, so it doesn't test a work that is found this way."]}, "run_times": ["structure search with the learned potential PET-MAD and D3 (252 atoms): 883 s on 16 vCPUs (Intel Xeon).", "r²SCAN+rVV10 potentials and edges of a bulk crystal in our DFT code (9 atoms): 8 s on 16 vCPUs (AMD EPYC).", "HSE06 band edges of a bulk crystal in our DFT code (9 atoms): 16 s on 16 vCPUs (AMD EPYC).", "r²SCAN+rVV10 relaxation of a slab in our DFT code, 7 runs (72 to 252 atoms): 62 to 1,435 s each on 16 vCPUs (AMD EPYC, Intel Xeon).", "r²SCAN+rVV10 single point of a slab in our DFT code, 3 runs (252 atoms): 244 to 293 s each on 60 vCPUs (AMD EPYC).", "r²SCAN+rVV10 single point of a slab in our DFT code, 4 runs (72 to 180 atoms): 25 to 212 s each on 16 vCPUs (AMD EPYC, Intel Xeon).", "r²SCAN+rVV10 single point of the table's slab in our DFT code (180 atoms): 521 s on 16 vCPUs (Intel Xeon).", "HSE06 band edges of SiO₂, at listed points and over the zone, in our DFT code (9 atoms): 8 s on 16 vCPUs (AMD EPYC)."]}